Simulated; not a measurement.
{"property": "segregation of a dopant, solute or vacancy to a planar fault", "host": "RuAl", "host_structure": "B2", "fault": "antiphase boundary on (1 1 0), with a shift of 1/2[1 -1 1]", "guest": "Mg on a site of Al", "series": ["Guests on sites of Al at the antiphase boundary on (1 1 0), with a shift of 1/2[1 -1 1] in B2 RuAl"], "definition": "A segregation energy is that of the cell with the guest at a site, less that with it at the reference, 11.6 Å from the fault's middle. A negative one means that the fault binds the guest. As the clean fault relaxed, its two sides moved 0.6 Å sideways from the ideal structure's.", "method": "r²SCAN, with plane waves and PAW, in a fixed periodic cell of 132 sites, in which the faults lie 23 Å apart and the guest 8.4 Å from its images. The learned potential PET-MAD, which knows no charge, relaxed 15 starts, with the guest or its neighbours pushed off each site. r²SCAN relaxed every atom, from each ideal site, keeping each start's symmetry. The plane waves faded out smoothly about a cutoff of 450 eV, with Gaussian smearing of 0.2 eV, and energies are taken to zero width. It was relaxed on 3×3×1 k-points, and its energy is on 9×8×2. The DFT code's search for lower electronic states ran on each final structure, on the coarser mesh, and included magnetic ones. PBEsol and RPBE repeated the main sites as single points on r²SCAN's structures, at 360 and 360 eV. The structures were scaled by 0.998 for PBEsol and 1.013 for RPBE, which brings the pure host to that functional's own volume. There is no spin–orbit coupling, and no vibration or temperature. Neighbours are listed out to 3.15 Å, or to 1.22 times the nearest one's distance if that is more.", "known_errors": "These segregation energies haven't been checked against measurements. Wider or longer cells, or denser k-meshes, moved the energies of ten substitutional solutes in nonmagnetic elemental metals by 0.005 eV (5%) on average, and at most by 0.02. Larger cells weren't tried in compounds. A search with three times the starts and no symmetry changed one of 13 cases drawn at random, none of them an interstitial, by over 0.01 eV. That was Ni in TiN, by 0.06, which can leave its site in several directions. A metal's expansion is an estimate, corrected by the finer mesh's stress and a guessed stiffness, and can differ by 0.05 Å from its relaxed structure's.", "segregation_energy_on_the_site_nearest_the_fault's_middle_eV": {"r2SCAN": -0.489, "PBEsol": -0.433, "RPBE": -0.408}, "agreement": "The methods agree on the sign. They span 0.081, or 18% of their mean size.", "sites": [{"height_ang": -1.13, "segregation_energy_eV": {"r2SCAN": -0.489, "PBEsol": -0.433, "RPBE": -0.408}, "r2SCAN": {"without_the_guest": {"neighbours_ang": "2 Ru at 2.525, 2 Ru at 2.578, 2 Ru at 2.598, 1 Ru at 2.761, 2 Al at 2.876, 1 Al at 2.922, 1 Al at 2.974, 2 Al at 2.983"}, "neighbours_ang": "2 Ru at 2.611, 2 Ru at 2.623, 2 Ru at 2.651, 1 Ru at 2.774, 1 Al at 2.848, 1 Al at 2.853, 1 Al at 2.947, 2 Al at 2.974, 1 Al at 3.018", "move_off_the_site_ang": 0.07, "segregation_on_the_coarser_mesh_eV": -0.523}}, {"height_ang": -3.19, "segregation_energy_eV": {"r2SCAN": -0.139, "PBEsol": -0.141, "RPBE": -0.138}, "r2SCAN": {"without_the_guest": {"neighbours_ang": "2 Ru at 2.574, 4 Ru at 2.583, 2 Ru at 2.670, 1 Al at 2.922, 1 Al at 2.965, 2 Al at 2.976, 2 Al at 2.983"}, "neighbours_ang": "6 Ru at 2.630, 2 Ru at 2.706, 1 Al at 2.905, 1 Al at 2.948, 2 Al at 2.965, 1 Al at 2.968, 1 Al at 2.973", "move_off_the_site_ang": 0.01, "segregation_on_the_coarser_mesh_eV": -0.168}}, {"height_ang": -5.28, "segregation_energy_eV": {"r2SCAN": -0.01}, "r2SCAN": {"without_the_guest": {"neighbours_ang": "4 Ru at 2.583, 4 Ru at 2.588, 1 Al at 2.965, 2 Al at 2.979, 3 Al at 2.984"}, "neighbours_ang": "4 Ru at 2.630, 4 Ru at 2.636, 1 Al at 2.954, 5 Al at 2.966", "move_off_the_site_ang": 0.01, "segregation_on_the_coarser_mesh_eV": -0.032}}, {"height_ang": -9.5, "segregation_energy_eV": {"r2SCAN": 0.004}, "r2SCAN": {"without_the_guest": {"neighbours_ang": "8 Ru at 2.583, 4 Al at 2.983, 2 Al at 2.987"}, "neighbours_ang": "7 Ru at 2.631, 1 Ru at 2.634, 5 Al at 2.967, 1 Al at 2.971", "move_off_the_site_ang": 0.01, "segregation_on_the_coarser_mesh_eV": 0.003}}, {"height_ang": -11.61, "role": "the reference", "stands_at_eV": 0.0, "r2SCAN": {"without_the_guest": {"neighbours_ang": "8 Ru at 2.584, 6 Al at 2.982"}, "neighbours_ang": "6 Ru at 2.631, 2 Ru at 2.636, 6 Al at 2.965", "move_off_the_site_ang": 0.0}}], "relaxation_volume_at_the_reference_from_the_cell's_pressure_r2SCAN_ang3": 3.0, "clean_fault_r2SCAN": {"energy_mJ_per_m2": 610, "expansion_along_the_normal_ang": 0.17, "volume_for_each_site_ang3": 13.37}, "perfect_crystal_r2SCAN": {"space_group": "Pm-3m (221)", "unstrained_cell_to_which_the_indices_refer": {"a_ang": 2.983, "b_ang": 2.983, "c_ang": 2.983, "alpha": 90.0, "beta": 90.0, "gamma": 90.0}, "bulk_modulus_at_fixed_shape_and_sites_GPa": 220}, "structures_r2SCAN": {"about": "The atoms are those nearest the guest, in Å from it, with z along the fault's normal.", "cell_ang": [[0.0, 8.438, 0.0], [-8.95, 0.0, 0.0], [-1.492, 0.559, 23.374]], "at_a_height_of_-1.13_ang": ["Mg 0.000 0.000 0.000", "Ru -1.507 -0.050 -2.132", "Ru 1.506 -0.050 -2.133", "Ru -1.527 2.131 0.091", "Ru 1.528 2.131 0.090", "Ru -1.501 -2.182 0.106", "Ru 1.502 -2.182 0.106", "Ru -0.005 -1.668 2.217", "Al 1.497 0.458 2.379", "Al -1.507 0.458 2.378", "Al 0.000 2.051 -2.116", "Al -2.973 -0.021 -0.070", "Al 2.974 -0.022 -0.071", "Al -0.001 -2.155 -2.113", "Ru -0.005 2.557 2.182", "Ru 2.973 -1.637 2.199", "Ru -2.984 -1.637 2.198", "Al 0.001 4.193 -0.077", "Al 2.987 2.057 -2.130", "Al -2.987 2.058 -2.130", "Al 0.000 -0.053 -4.229", "Al 2.981 -2.164 -2.124", "Al -2.981 -2.165 -2.125", "Ru -0.004 0.481 4.401", "Ru 2.985 2.576 2.203", "Ru -2.996 2.576 2.203", "Al 1.488 -3.777 2.348", "Al -1.499 -3.777 2.348"], "at_the_reference": ["Mg 0.000 0.000 0.000", "Ru 1.520 -2.146 0.000", "Ru 1.520 2.146 0.000", "Ru -1.520 -2.146 0.000", "Ru -1.520 2.146 0.000", "Ru -1.517 -0.004 2.151", "Ru 1.517 0.004 -2.151", "Ru 1.523 -0.004 2.151", "Ru -1.523 0.004 -2.151", "Al -0.002 -2.095 -2.097", "Al 0.002 2.095 2.097", "Al 2.965 0.000 0.000", "Al -2.965 0.000 0.000", "Al 0.002 -2.100 2.096", "Al -0.002 2.100 -2.096", "Al 0.000 4.219 0.000", "Al 2.988 -2.112 -2.114", "Al -2.988 2.112 2.114", "Al 2.992 2.112 2.114", "Al 2.988 2.117 -2.114", "Al -2.988 -2.117 2.114", "Al -2.992 -2.112 -2.114", "Al 2.992 -2.117 2.114", "Al -2.992 2.117 -2.114", "Al 0.003 0.000 4.233", "Al -0.003 0.000 -4.233"]}, "run_times": ["r²SCAN relaxation of the perfect crystal, in the DFT code (2 atoms): 15 s on 8 vCPUs (AMD EPYC).", "a search of a boundary's structures on the learned potential PET-MAD (22 atoms): 35 s on 16 vCPUs (Intel Xeon).", "r²SCAN relaxation of a fault, with single points of it and of the perfect crystal, in the DFT code (22 atoms): 581 s on 16 vCPUs (AMD EPYC).", "a search of a guest's sites and forms on the learned potential PET-MAD (132 atoms): 44 s on 16 vCPUs (Intel Xeon).", "r²SCAN runs of the wide cell without a guest, in the DFT code, 2 runs (132 atoms): 269 to 456 s each on 16 vCPUs (AMD EPYC).", "r²SCAN relaxation and single point of a guest at one site, in the DFT code, 5 runs (132 atoms): 1,128 to 1,770 s each on 16 vCPUs (AMD EPYC, Intel Xeon).", "PBEsol search for the perfect crystal's volume, in the DFT code (2 atoms): 6 s on 8 vCPUs (AMD EPYC).", "PBEsol single points on r²SCAN's structures, in the DFT code, 3 runs (132 atoms): 344 to 525 s each on 16 vCPUs (AMD EPYC).", "RPBE search for the perfect crystal's volume, in the DFT code (2 atoms): 9 s on 8 vCPUs (AMD EPYC).", "RPBE single points on r²SCAN's structures, in the DFT code, 3 runs (132 atoms): 469 to 648 s each on 16 vCPUs (AMD EPYC)."]}